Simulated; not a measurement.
{"property": "nucleation of a metal on a surface: a small cluster, flat against heaped", "metal": "Cu", "atoms": 2, "substrate": "Ge(100)-(2×1), with one H on each dimer atom", "series": ["Cu clusters on Ge(100)-(2×1), with one H on each dimer atom, by the number of atoms", "Clusters of 2 atoms on Ge(100)-(2×1), with one H on each dimer atom, by the metal", "Clusters of 2 Cu atoms, by the substrate"], "slab": "The slab was cut from the bulk crystal, with 7 atomic layers and an H-capped back. The lowest 2 layers and their H are held. Its cell has 80 atoms.", "method": "Plane-wave PAW DFT, with a dipole correction, a 2×2 k-mesh shifted off Γ and 0.03 eV of Gaussian smearing, from which the energies are extrapolated to none. r²SCAN+rVV10 (cutoff 510 eV) chose the structures. PBEsol (510 eV) and rev-vdW-DF2 (510 eV) relaxed those again wherever they give a value, with no wider search. All are on r²SCAN+rVV10's lattice. HSE06+D3(BJ) (510 eV) gives single points on r²SCAN+rVV10's structures. In the DFT code each final energy had a search for lower electronic states with collinear spins, which doesn't try every magnetic order. There is no spin–orbit, zero-point or thermal term, and no vibrations were calculated. The free atom is in each method's lowest state, which needn't be the real atom's.", "search": "The learned potentials PET-MAD-S v1.6.0 and PET-OMat-S v1.0.0 (with D3) and a third one relaxed 406 random, grown and altered starts, some of them as deep as the lone adatom, and any that split or came within 4.3 Å of its periodic image was dropped. r²SCAN+rVV10 at 450 eV on a 1×1 k-mesh shifted off Γ began to relax 28 of their low structures, and went on with 12, of which 6 had the full settings. A potential also chose some of the relaxations' steps, but every structure here ends on DFT's own forces (at most 0.06 eV/Å, or 0.08 in the other relaxed methods).", "definitions": "A cluster is heaped if an atom sits on top of others, or stands over 1.2 Å above one and clearly further from the slab, so an upright one counts. Any other is called flat, and can be tilted, puckered or even three-dimensional. Either may be a saddle. One under which a bond of the slab has parted counts apart, as reacted. Reactions, alloying and defects weren't searched for. But for their difference, the energies are of the lower of flat and heaped, and a positive binding is a gain.", "known_errors": "This method missed our own marks against measurements. In r²SCAN+rVV10, dimers' binding on metals had a median error of 47% (0.09 eV; always guessing the measured median gives 34%), too strong in 6 of 14, with the right sign in 10 of 11 changes over 0.1 eV. Lone atoms' binding, nearly all on metals, had a median error of 26% (0.53 eV; always guessing the measured median gives 15%), too strong in 21 of 26, with the right sign in 48 of 62 changes over 0.1 eV. Whether the flat cluster of six is the lower gave the observed wetting in 50 of 59 pairs, and wrongly said 'wets' in 9 and 'does not wet' in 0, while guessing that metals alone are wetted gets 50. No nitride, silica or passivated face was among these. A search of twice the effort from another seed, on 25 random pairs of this sort, ended over 0.1 eV lower for 8 of 129 structures and as much higher for 1 (by at most 1.2 eV, or 11% of that one's binding against free atoms). It found 6 forms that the first hadn't, and missed 3. With a denser mesh (and a metal one layer thicker) or a wider sheet, the binding per atom of 12 clusters of four against free atoms moved by at most 0.09 eV (2%). Heaped less flat moved by at most 0.11 eV (10% of its mean size), but for one case whose new search missed the lowest heap, by 2.0 eV.", "doubts": ["Some of these results are doubtful; see the notes after them."], "energies_eV": {"heaped less flat, for the whole cluster (positive if flat is lower)": {"r²SCAN+rVV10": 0.64, "PBEsol": 0.75, "rev-vdW-DF2": 0.52, "HSE06+D3(BJ)": 0.47}, "binding per atom, against lone adatoms": {"r²SCAN+rVV10": 0.45, "PBEsol": 0.27, "rev-vdW-DF2": 0.42, "HSE06+D3(BJ)": 0.53}, "binding of the last atom, against a lone adatom": {"r²SCAN+rVV10": 0.9, "PBEsol": 0.54, "rev-vdW-DF2": 0.84, "HSE06+D3(BJ)": 1.07}, "energy per atom over the bulk metal": {"r²SCAN+rVV10": 1.72, "PBEsol": 1.55, "rev-vdW-DF2": 1.48}, "binding per atom, against free atoms": {"r²SCAN+rVV10": 2.42, "PBEsol": 2.53, "rev-vdW-DF2": 2.11, "HSE06+D3(BJ)": 2.0}}, "agreement_on_the_sign": {"heaped less flat, for the whole cluster (positive if flat is lower)": "all 4 methods agree", "binding per atom, against lone adatoms": "all 4 methods agree"}, "changes_of_form": ["Of the heaped structures that r²SCAN+rVV10 followed, 4 became flat and 2 reacted with the surface. So the one that is given may be barely stable, or a saddle."], "reacted_over_the_lowest_intact_in_r²SCAN+rVV10_eV": -1.06, "structures_in_r²SCAN+rVV10": {"surface_cell_ang": [[11.31, 0.0], [0.0, 11.31]], "flat": {"shape": "a line", "raised_atoms": 0, "distances_between_neighbours_ang": [2.29], "each_atom's_nearest_in_the_slab_ang": ["H 1.74, Ge 2.46, Ge 2.50", "H 1.74, Ge 2.46, Ge 2.50"], "heights_over_the_clean_slab's_highest_atom_but_H_ang": [0.9, 0.9], "largest_move_of_a_slab_atom_but_H_ang": 0.08, "bader_charge_e": 0.03, "atoms'_Hirshfeld_moments_muB": [0.0, 0.0], "moment_of_the_cell_muB": 0.0, "highest_filled_and_lowest_empty_level_on_the_mesh_from_the_vacuum_eV": [-4.74, -3.68], "binding_within_the_cluster_lifted_off_and_frozen_eV": 2.21, "binding_of_that_frozen_cluster_to_the_slab_eV": 2.63, "distance_to_its_periodic_image_ang": 9.1, "atoms_from_its_middle_ang": ["Cu 1.12 -0.23 0.00", "Cu -1.12 0.23 0.00"], "nearest_slab_atoms_ang": ["H -2.77 0.12 0.54", "H 2.77 -0.12 0.54", "Ge -3.38 0.53 -0.93", "Ge 3.38 -0.53 -0.93", "Ge -1.42 1.48 -2.14", "Ge 1.42 -1.48 -2.14", "H 0.15 -3.02 0.56", "H -0.15 3.02 0.56", "Ge 0.52 -3.38 -0.88", "Ge -0.52 3.38 -0.88"]}, "heaped": {"shape": "a line", "raised_atoms": 1, "distances_between_neighbours_ang": [2.22], "each_atom's_nearest_in_the_slab_ang": ["H 3.05, H 3.07, H 3.09, H 3.10", "Ge 2.35, Ge 2.37, Ge 2.37"], "heights_over_the_clean_slab's_highest_atom_but_H_ang": [1.93, -0.29], "largest_move_of_a_slab_atom_but_H_ang": 0.12, "bader_charge_e": -0.1, "atoms'_Hirshfeld_moments_muB": [0.0, 0.0], "moment_of_the_cell_muB": 0.0, "highest_filled_and_lowest_empty_level_on_the_mesh_from_the_vacuum_eV": [-4.69, -3.56], "binding_within_the_cluster_lifted_off_and_frozen_eV": 2.25, "binding_of_that_frozen_cluster_to_the_slab_eV": 1.94, "distance_to_its_periodic_image_ang": 11.3, "atoms_from_its_middle_ang": ["Cu -0.01 0.00 1.11", "Cu 0.01 0.00 -1.11"], "nearest_slab_atoms_ang": ["Ge 0.02 0.01 -3.46", "Ge 1.57 -1.54 -1.99", "Ge -1.54 1.57 -1.99", "H -3.03 0.21 0.68", "H 0.22 -3.03 0.68", "H -0.18 3.05 0.68", "H 3.06 -0.19 0.68"]}, "reacted": {"shape": "a line", "distances_between_neighbours_ang": [2.5], "each_atom's_nearest_in_the_slab_ang": ["H 1.59, Ge 2.44, Ge 2.46, Ge 2.54", "H 1.58, H 1.72, Ge 2.39, Ge 2.49"], "heights_over_the_clean_slab's_highest_atom_but_H_ang": [0.94, 0.85], "slab_bonds_parted": {"Ge–H": 1}, "largest_move_of_a_slab_atom_but_H_ang": 0.43, "bader_charge_e": 0.58, "atoms'_Hirshfeld_moments_muB": [0.0, 0.0], "moment_of_the_cell_muB": 0.0, "highest_filled_and_lowest_empty_level_on_the_mesh_from_the_vacuum_eV": [-5.01, -3.72], "distance_to_its_periodic_image_ang": 9.2, "atoms_from_its_middle_ang": ["Cu -0.63 1.08 0.05", "Cu 0.63 -1.08 -0.05"], "nearest_slab_atoms_ang": ["H 0.37 0.16 0.89", "H 0.51 -2.70 0.52", "H -2.33 0.54 0.48", "Ge 0.91 -3.27 -0.98", "Ge -0.08 3.39 -0.50", "Ge -1.01 1.78 -2.28", "Ge 1.88 -1.25 -2.19", "Ge -2.91 0.75 -1.01", "H 3.37 0.01 0.55", "Ge 3.77 -0.35 -0.89"]}}, "states_in_HSE06+D3(BJ)": {"flat": {"moment_of_the_cell_muB": 0.0, "highest_filled_and_lowest_empty_level_on_the_mesh_from_the_vacuum_eV": [-4.68, -3.45]}, "heaped": {"moment_of_the_cell_muB": 0.0, "highest_filled_and_lowest_empty_level_on_the_mesh_from_the_vacuum_eV": [-4.76, -3.35]}, "clean slab": {"band_edges_from_the_vacuum_on_a_2x2_mesh_through_Gamma_eV": [-5.07, -3.34]}, "D3's_part_of_heaped_less_flat_which_can_jump_with_coordination_eV": 0.02}, "lone_adatom": {"binding_against_the_free_atom_eV": {"r²SCAN+rVV10": 1.97, "PBEsol": 2.26, "rev-vdW-DF2": 1.69, "HSE06+D3(BJ)": 1.47}, "in_r²SCAN+rVV10": {"each_atom's_nearest_in_the_slab_ang": ["Ge 2.46, Ge 2.47, Ge 2.47, Ge 2.48, Ge 2.48, Ge 2.75"], "heights_over_the_clean_slab's_highest_atom_but_H_ang": [-1.44], "largest_move_of_a_slab_atom_but_H_ang": 0.12, "bader_charge_e": 0.13, "atoms'_Hirshfeld_moments_muB": [0.0], "moment_of_the_cell_muB": 0.0, "work_function_eV": 3.53}}, "free_atom's_unpaired_electrons": {"r²SCAN+rVV10": 1.0, "PBEsol": 1.0, "rev-vdW-DF2": 1.0, "HSE06+D3(BJ)": 1.0}, "bulk_metal_cohesive_energy_eV": {"r²SCAN+rVV10": 4.14, "PBEsol": 4.08, "rev-vdW-DF2": 3.6}, "clean_slab_in_r²SCAN+rVV10": {"band_edges_from_the_vacuum_on_a_2x2_mesh_through_Gamma_eV": [-4.9, -3.54]}, "notes_on_the_results": {"doubts": ["The lone adatom lies 1.4 Å below the slab's highest atom but H, and so in the surface or a hollow of it.", "In r²SCAN+rVV10 the lone adatom has sunk into the surface, while 2 of the 2 atoms of the cluster that the energies use lie over 1.5 Å higher. So its bindings against lone adatoms include the cost of bringing those up, and don't say how atoms bind when they meet on top of the surface.", "The lone adatom is only metastable. A separate search found one that stretches or opens a bond of the surface, and is more strongly bound by 0.13 eV in PBEsol (5% of its binding), 0.17 eV in r²SCAN+rVV10 (8% of its binding) and 0.28 eV in rev-vdW-DF2 (14% of its binding).", "With 2 Cu a reacted structure lies lower in r²SCAN+rVV10, so the intact ones that the energies use are only metastable."]}, "run_times": ["relaxations with a learned potential, and not DFT, 5 runs (81 to 82 atoms): 1 to 7 s each on one shared H100.", "search for a cluster's structures on the learned potential PET-MAD-S v1.6.0, 2 runs (81 to 82 atoms): 197 to 565 s each on 8 vCPUs (AMD EPYC).", "search for a cluster's structures on the learned potential PET-OMat-S v1.0.0, 2 runs (81 to 82 atoms): 163 to 407 s each on 8 vCPUs (AMD EPYC).", "r²SCAN+rVV10 points of a first look at a cluster, in the DFT code, 10 runs (81 to 82 atoms): 160 to 324 s each on 8 vCPUs (AMD EPYC 9755, Intel Xeon).", "r²SCAN+rVV10 points of a first look at a cluster (first steps chosen on PET-MAD-S v1.6.0, corrected to them), in the DFT code, 13 runs (81 to 82 atoms): 124 to 468 s each on 8 vCPUs (AMD EPYC, AMD EPYC 9755, Intel Xeon).", "r²SCAN+rVV10 points of a first look at a cluster (first steps chosen on PET-OMat-S v1.0.0, corrected to them), in the DFT code, 13 runs (81 to 82 atoms): 117 to 433 s each on 8 vCPUs (AMD EPYC, AMD EPYC 9755, Intel Xeon).", "r²SCAN+rVV10 points that relax a cluster (first steps chosen on PET-MAD-S v1.6.0, corrected to them), in the DFT code, 5 runs (82 atoms): 62 to 305 s each on 8 vCPUs (AMD EPYC 9755, Intel Xeon).", "r²SCAN+rVV10 points that relax a cluster, in the DFT code, 5 runs (81 to 82 atoms): 101 to 749 s each on 8 vCPUs (AMD EPYC 9755).", "r²SCAN+rVV10 points that relax a cluster (first steps chosen on PET-OMat-S v1.0.0, corrected to them), in the DFT code, 3 runs (82 atoms): 64 to 430 s each on 8 vCPUs (AMD EPYC 9755, Intel Xeon).", "r²SCAN+rVV10 points that relax a cluster, with the search for lower states (first steps chosen on PET-OMat-S v1.0.0, corrected to them), in the DFT code, 4 runs (81 to 82 atoms): 368 to 678 s each on 16 vCPUs (AMD EPYC, AMD EPYC 9755, Intel Xeon, Intel Xeon 6975P-C).", "r²SCAN+rVV10 points that relax a cluster, with the search for lower states (first steps chosen on PET-MAD-S v1.6.0, corrected to them), in the DFT code, 2 runs (82 atoms): 510 to 1,119 s each on 16 vCPUs (Intel Xeon).", "r²SCAN+rVV10 points that relax a cluster, with the search for lower states, in the DFT code, 2 runs (81 to 82 atoms): 326 to 376 s each on 16 vCPUs (AMD EPYC, Intel Xeon 6975P-C).", "search for a cluster's structures at the lone adatom's depth, on the learned potential PET-MAD-S v1.6.0 (82 atoms): 107 s on 16 vCPUs (AMD EPYC).", "search for a cluster's structures at the lone adatom's depth, on the learned potential PET-OMat-S v1.0.0 (82 atoms): 101 s on 16 vCPUs (AMD EPYC).", "PBEsol points that relax a cluster, with the search for lower states (first steps chosen on PET-OMat-S v1.0.0, corrected to them), in the DFT code (82 atoms): 158 s on 16 vCPUs (AMD EPYC).", "rev-vdW-DF2 points that relax a cluster, with the search for lower states (first steps chosen on PET-OMat-S v1.0.0, corrected to them), in the DFT code (82 atoms): 216 s on 16 vCPUs (Intel Xeon).", "HSE06+D3(BJ) single point of a cluster on its slab, with the search for lower states, in the DFT code, 3 runs (81 to 82 atoms): 1,609 to 3,223 s each on 32 vCPUs (AMD EPYC 9755, Intel Xeon).", "r²SCAN+rVV10 single points of a cluster lifted off its slab, with the search for lower states, in the DFT code, 2 runs (2 atoms): 55 to 92 s each on 8 vCPUs (AMD EPYC 9755, Intel Xeon).", "PBEsol points that relax a cluster, with the search for lower states, in the DFT code, 2 runs (81 to 82 atoms): 155 to 242 s each on 16 vCPUs (Intel Xeon, Intel Xeon 6975P-C).", "rev-vdW-DF2 points that relax a cluster, with the search for lower states, in the DFT code, 2 runs (81 to 82 atoms): 214 to 423 s each on 16 vCPUs (AMD EPYC, Intel Xeon).", "r²SCAN+rVV10 relaxation of a clean slab (80 atoms): 316 s on 16 vCPUs (AMD EPYC 9755).", "test of whether clusters break a slab's bonds, on the learned potential PET-MAD-S v1.6.0 (84 atoms): 159 s on 4 vCPUs (Intel Xeon).", "test of whether clusters break a slab's bonds, on the learned potential PET-OMat-S v1.0.0 (84 atoms): 103 s on 4 vCPUs (Intel Xeon).", "drawing of a cluster's random starts, 14 runs (81 to 86 atoms): 2 to 4 s each on 4 vCPUs (AMD EPYC, Intel Xeon).", "PBEsol relaxation of a clean slab, 2 runs (80 atoms): 43 to 98 s each on 16 vCPUs (AMD EPYC, AMD EPYC 9755).", "rev-vdW-DF2 relaxation of a clean slab, 2 runs (80 atoms): 25 to 334 s each on 16 vCPUs (AMD EPYC, Intel Xeon).", "r²SCAN+rVV10 single point of a clean slab, with the search for lower states, in the DFT code (80 atoms): 222 s on 16 vCPUs (Intel Xeon 6975P-C).", "r²SCAN+rVV10 states of a free atom in the DFT code (1 atoms): 30 s on 8 vCPUs (AMD EPYC).", "r²SCAN+rVV10 relaxation of a bulk metal in the DFT code (1 atoms): 10 s on 8 vCPUs (AMD EPYC).", "r²SCAN+rVV10 single point of a clean slab, for its band edges, in the DFT code (80 atoms): 12 s on 32 vCPUs (Intel Xeon).", "PBEsol single point of a clean slab, with the search for lower states, in the DFT code (80 atoms): 71 s on 16 vCPUs (AMD EPYC 9R45).", "PBEsol states of a free atom in the DFT code (1 atoms): 11 s on 8 vCPUs (AMD EPYC).", "PBEsol relaxation of a bulk metal in the DFT code (1 atoms): 8 s on 8 vCPUs (AMD EPYC).", "rev-vdW-DF2 single point of a clean slab, with the search for lower states, in the DFT code (80 atoms): 356 s on 16 vCPUs (Intel Xeon).", "rev-vdW-DF2 states of a free atom in the DFT code (1 atoms): 20 s on 8 vCPUs (AMD EPYC).", "rev-vdW-DF2 relaxation of a bulk metal in the DFT code (1 atoms): 8 s on 8 vCPUs (AMD EPYC).", "HSE06+D3(BJ) single point of a clean slab, with the search for lower states, in the DFT code (80 atoms): 2,283 s on 32 vCPUs (AMD EPYC 9755).", "HSE06+D3(BJ) states of a free atom in the DFT code (1 atoms): 29 s on 8 vCPUs (AMD EPYC).", "HSE06+D3(BJ) single point of a clean slab, for its band edges, in the DFT code (80 atoms): 117 s on 32 vCPUs (AMD EPYC 9755)."]}